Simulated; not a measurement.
{"formula": "Sc5As4S", "space_group": "I4/m", "property": "plasma frequency and Fermi velocity", "method": {"name": "r²SCAN", "program": "Our DFT code and BoltzTraP2 26.3.1", "known_error": "In our tests on 28 metals, its plasma frequencies missed the measured ones by 13% in the median and were mostly too high, most of all in the magnets Fe and FeSn, at 1.7 and 2.6 times the measured."}, "notes": ["BoltzTraP2 interpolated the bands from 395 irreducible k-points. The sums over the Fermi surface are at 300 K, without spin–orbit coupling. The plasma frequency is Drude's, unscreened. All electrons are taken to have one mean free path λ, which isn't calculated. Correlations that make electrons heavier are left out."], "structure": {"cell": {"a": 8.578, "c": 5.427}, "sites": [["Sc", "2a", 0, 0, 0], ["Sc", "8h", 0.2005, 0.3994, 0], ["As", "8h", 0.0994, 0.7008, 0], ["S", "2b", 0, 0, 0.5]], "relaxed_in": "r²SCAN", "starting_structure": "a guess, made by putting other elements into another crystal's structure, and relaxing or resizing it with learned potentials"}, "values": {"plasma_frequency_eV": 3.5, "rms_fermi_velocity_1e5_m_per_s": 6.77, "resistivity_times_mean_free_path_1e-16_ohm_m2": 27.6, "lowest_plasma_frequency_eV": 3.46, "highest_plasma_frequency_eV": 3.58, "resistivity_times_mean_free_path_along_best_axis_1e-16_ohm_m2": 26.2, "resistivity_times_mean_free_path_along_worst_axis_1e-16_ohm_m2": 28.3}, "ground_state": {"method": "r²SCAN", "program": "our DFT code", "energy_above_hull_meV_per_atom": 0, "magnetic_order": "none"}, "notes_on_the_results": {"notes": ["The plasma frequency is 3.46 eV in the ab plane and 3.58 along c, with a root mean square of 3.50.", "The resistivity times λ is 28.3 × 10⁻¹⁶ Ω m² in the ab plane and 26.2 along c, with a harmonic mean of 27.6.", "The remaining notes are on the crystal's structure and ground state.", "An estimate puts this formula's other structure higher. It rests on a stored DFT result in ABINIT's r²SCAN, shifted by a fit to the scale of our DFT code's r²SCAN. Only the shift depends on a structure that a learned potential relaxed."]}, "run_times": {"this_property": ["Our DFT code, r²SCAN single point with band energies (10 atoms, 256 k-points, bands at 56 k-points): 15 s on 4 vCPUs (AMD EPYC).", "Our DFT code, r²SCAN single point with band energies, 4 runs (10 atoms, 256 k-points): from 9 s (bands at 168 k-points) to 16 s (bands at 320 k-points) on 16 vCPUs (AMD EPYC), summing to 49 s.", "BoltzTraP2, band interpolation and Boltzmann transport, 3 runs (10 atoms, 8 bands): from 5 s (56 irreducible k-points) to 6 s (395 irreducible k-points) on 4 vCPUs (AMD EPYC), summing to 16 s.", "Together these used 15 vCPU-minutes."]}}